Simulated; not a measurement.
{"formula": "La6TcCl10", "space_group": "P1", "property": "orbital make-up of the electronic states", "method": {"name": "r²SCAN+rVV10, with Löwdin's projections of the states", "program": "our DFT code", "known_error": "In our tests on 61 crystals, our DFT code and VASP agreed within 0.05 eV on a centre and 1 point on a share nine times in ten, but another choice of orbitals often changes a share by 10 to 60% of itself, and typically moves a centre by 0.1 eV, or by 0.3 for an early metal's d and 0.7 for a metal's p."}, "notes": ["Our DFT code projects the states on free atoms' orbitals, made orthogonal by Löwdin's method, and our own script averages over energy, so counts and shares are approximate.", "A shell's centre is the mean energy of the middle 80% of its filled states, over all its element's atoms, and its marks are the means around their 10% and 90% points. Its count includes its share of the bonds, so a formally empty shell has one too.", "Energies are from the valence-band top, and states are counted down to −12 eV, or −17 for La 5d and Cl 3p. A shell may have gaps between its marks, so its centre is a mean and needn't be a level. Weight in a distant band can pull a mark far out, and the centre too.", "The shares of the highest filled and the lowest empty state are means over any states that are degenerate with them. Those within 0.3 eV can differ, since a flatter band nearby can outweigh that state.", "The rest of the states lies in shells that aren't named, such as most elements' outer s, or in no orbital, as between the atoms. Most metals' empty p shells aren't projected on, so their neighbours' counts and shares take in part of that weight.", "The d shell of La is wide enough to take in part of the neighbours' states, so its weight in the filled states can be too high.", "The f shell of La is empty in the free atom, so its count is mixed in from other states, and its weight in the filled states depends much on the projection.", "r²SCAN puts the empty f levels of La too low, so their share of the lowest empty states can be too high.", "The remaining notes are on the crystal's structure and ground state.", "r²SCAN+rVV10 can choose the wrong magnetic order, or give one to a crystal that really has none."], "caution": "The crystal's structure or ground state is in some doubt; see the notes after the results.", "values": {"filled_shells": {"La 5d": {"electrons_per_atom": 1.7, "centre_eV": -3.27, "lower_mark_eV": -6.6, "upper_mark_eV": -0.1}, "La 4f": {"electrons_per_atom": 0.2, "centre_eV": -2.8, "lower_mark_eV": -5.9, "upper_mark_eV": -0.4}, "Tc 4d": {"electrons_per_atom": 6.1, "centre_eV": -1.77, "lower_mark_eV": -2.4, "upper_mark_eV": -1.2}, "Cl 3p": {"electrons_per_atom": 5.4, "centre_eV": -5.69, "lower_mark_eV": -6.6, "upper_mark_eV": -4.7}}, "shares_within_0.3_eV_of_the_valence_band_top_percent": {"La 5d": 76, "La 4f": 6, "Cl 3p": 4, "the rest": 14}, "shares_within_0.3_eV_of_the_conduction_band_bottom_percent": {"La 5d": 69, "La 4f": 12, "Cl 3p": 4, "Tc 4d": 3, "the rest": 13}, "shares_of_the_highest_filled_state_percent": {"La 5d": 72, "La 4f": 8, "Cl 3p": 4, "Tc 4d": 1, "the rest": 15}, "shares_of_the_lowest_empty_state_percent": {"La 5d": 74, "La 4f": 8, "Cl 3p": 2, "Tc 4d": 2, "the rest": 13}}, "structure": {"cell": {"a": 7.553, "b": 8.935, "c": 8.926, "alpha": 110.16, "beta": 111.72, "gamma": 98.69}, "sites": [["La", "1a", 0, 0, 0], ["La", "1a", 0.1343, 0.3703, 0.8788], ["La", "1a", 0.3036, 0.8009, 0.7824], ["La", "1a", 0.4417, 0.156, 0.6563], ["La", "1a", 0.5873, 0.2747, 0.2004], ["La", "1a", 0.858, 0.8776, 0.4566], ["Tc", "1a", 0.2279, 0.0587, 0.8255], ["Cl", "1a", -0.0141, 0.6574, 0.86], ["Cl", "1a", 0.1422, 0.8858, 0.3106], ["Cl", "1a", 0.3042, 0.2697, 0.3445], ["Cl", "1a", 0.4322, 0.4971, 0.787], ["Cl", "1a", 0.4753, 0.577, 0.2217], ["Cl", "1a", 0.6106, 0.8716, 0.656], ["Cl", "1a", 0.6791, 0.9524, 0.1282], ["Cl", "1a", 0.7708, 0.2055, 0.535], ["Cl", "1a", 0.8346, 0.2884, 1.0002], ["Cl", "1a", 0.9622, 0.5758, 0.4312]], "relaxed_in": "r²SCAN+rVV10", "starting_structure": "a guess, made by putting other elements into another crystal's structure, and relaxing or resizing it with learned potentials"}, "ground_state": {"method": "r²SCAN+rVV10", "program": "our DFT code", "energy_above_hull_meV_per_atom": 2, "magnetic_order": "antiferromagnetic"}, "notes_on_the_results": {"notes": ["The remaining notes are on the crystal's structure and ground state.", "Each spin is spread over several atoms or lies between them. The spin density's absolute value adds up to 1.21 μB per formula unit, and the moments within atomic spheres, without their signs, to 0.38. The state that counts as parallel spins has a net moment of 1.00 μB per formula unit, though part of that state's own spin density is opposed, so that its absolute value adds up to 1.33.", "In r²SCAN+rVV10, a gap as narrow as this crystal's is often half the real one, or less."]}, "run_times": {"this_property": ["Our DFT code, r²SCAN+rVV10 single point with density of states (34 atoms, 36 k-points, 6×6×6 k-mesh for the density of states, spin-polarised): 58 min on 16 vCPUs (Intel Xeon)."]}}